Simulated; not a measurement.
{"formula": "Sr3Sc2MoO9", "space_group": "C2/m", "property": "lattice thermal conductivity", "of": {"temperature_K": 300}, "method": {"name": "harmonic phonons by finite displacements in r²SCAN", "program": "Our DFT code for the forces and phonopy 4.13 for the interpolation, with our own scripts for the force constants and sums", "known_error": "In our tests of r²SCAN, 11 of 136 crystals with a measured structure had an imaginary mode, and in 7 crystals whose lowest mode was at 20i to 73i cm⁻¹, VASP's lay within 9 cm⁻¹ of it."}, "notes": ["The remaining notes are on the crystal's structure and ground state.", "The gap in r²SCAN is typically 20 to 30% too narrow, by our tests."], "caution": "Some of these results are doubtful; see the notes after them.", "structure": {"cell": {"a": 17.886, "b": 8.141, "c": 5.652, "beta": 108.36}, "sites": [["Sr", "4g", 0, 0.2378, 0], ["Sr", "8j", 0.1607, 0.243, 0.6675], ["Sc", "2c", 0, 0, 0.5], ["Sc", "2d", 0, 0.5, 0.5], ["Sc", "4i", 0.1664, 0, 0.1705], ["Mo", "4i", 0.3331, 0, 0.829], ["O", "4h", 0, 0.2542, 0.5], ["O", "4i", 0.0721, 0, 0.8703], ["O", "4i", 0.1033, 0, 0.4004], ["O", "4i", 0.2409, 0, 0.9312], ["O", "4i", 0.2743, 0, 0.484], ["O", "4i", 0.3978, 0, 0.1746], ["O", "4i", 0.4278, 0, 0.7395], ["O", "8j", 0.1705, 0.2631, 0.1709]], "relaxed_in": "r²SCAN", "starting_structure": "a guess, made by putting other elements into another crystal's structure, and relaxing or resizing it with learned potentials"}, "values": {"conductivity_W_per_m_K": null}, "ground_state": {"method": "r²SCAN", "program": "our DFT code", "energy_above_hull_meV_per_atom": 0, "magnetic_order": "none"}, "notes_on_the_results": {"notes": ["No conductivity was calculated, since the Boltzmann equation needs every phonon to be real.", "There are imaginary modes at 4 of the 6 wavevectors that were calculated. The lowest calculated mode is 49i cm⁻¹ at Γ. It has 85% of its kinetic energy on O and 15% on Sr. O moves furthest. So the crystal would distort at 0 K, unless zero-point motion prevents it. Heat can make such a structure stable, which harmonic phonons can't show."]}, "run_times": {"this_property": ["Our DFT code, r²SCAN single point, 241 runs: from 10 s (30 atoms, 72 k-points) to 2.2 min (60 atoms, 36 k-points) on 16 vCPUs, summing to 2.7 h.", "Our DFT code, r²SCAN DFPT permittivity and Born charges with their ground state (30 atoms, 48 k-points, further k-points of its own for the field's response): 27 s on 16 vCPUs (AMD EPYC).", "phonopy, phonon spectrum and thermal properties from given force constants (30 atoms): 16 s on 4 vCPUs (AMD EPYC).", "phonopy, phonon density of states from given force constants (30 atoms): 7 s on 4 vCPUs (AMD EPYC).", "Together these used 44 vCPU-hours."]}}